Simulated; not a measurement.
{"series": "Wet etching by OH⁻, with no further water molecules: Ga(OH)₂(H₂O) bound to an element of group V", "what_changes": "the group that leaves", "about": "These values are gathered from the members' own records, and the series may have further members that aren't given here. A pair of members is compared in the methods that have both. The methods disagree on it if two put it in opposite orders, each by more than any stated margin, and it's otherwise too close to tell if one is within that margin. Signs are counted likewise. A percentage is null where the mean size is within the margin. Agreement between methods doesn't show that they're right.", "quantities": [{"quantity": "the free-energy barrier at 25 °C, in kJ/mol, as the largest rise from the separate reactants, their complex or an intermediate", "methods_and_checks": ["Each cluster is a free molecule, whose name gives the bond that breaks after a dash, or as atoms 1 and 2 of its SMILES, and one step's rate isn't a film's etch rate. The functionals' values are def2-TZVPD single points by PySCF 2.15.1, in SMD water unless another continuum is named, on B3LYP-D4's structures, which a learned potential proposed, and with B3LYP-D4's vibrations. Any CCSD(T) is Psi4 1.11's DLPNO, with MP2's correction to the basis limit and ωB97M-V's solvation. The separate reactants are the cluster alone, and the etchant with its waters, each at 1 mol/L but for water, which is pure. Every method's barrier is along the path whose top is the lowest found by ωB97M-V, though it may start from a minimum beside that path, and every method's highest free energy is on that same path, which needn't be the lowest by the other methods. These calculations missed their check against measurements. ωB97M-V's barriers are 13 kJ/mol (17%) off on average for molecules in water, and order 49 of 53 clearly different pairs rightly, but its differences are about as far off as the measured ones are large. Against films' etch rates it's 27 kJ/mol (30%) off for Si, Ge and their compounds, and 44 (54%) too low for metals' oxides. It orders only 24 of 35 clear pairs of films rightly, and wrongly makes nitride faster than silica in dilute HF, and Ge slower than Si in H₂O₂.", "A metal starts with at most four neighbours here, fewer than it has in many solids, and so may react far more easily than its film. Its levels include its uptake of water, which is taken to be fast, so they aren't like for like with a nonmetal's. It can take up only the case's own few waters, which it shares with any second metal, so it may still have too few.", "The continuum alone hydrates a small ion too weakly, so with few waters the separate reactants lie too high, by tens of kJ/mol where there are none, and the levels above them are too low. The barrier can still be much higher, with so little water to carry a proton or hydrate the group that leaves.", "Water's own path also runs in such a bath, so a barrier above water's doesn't mean that this etchant slows the step."], "members": [{"member": "Ga(OH)₂(H₂O)–PH₂", "note": "Hydrolysis.", "ωB97M-V": 94.5, "PBE0-D3(BJ)": 96.6, "r²SCAN-D4": 94.1, "LC-ωPBE-D3(BJ)": 100.9, "CCSD(T)": 99.8, "ωB97M-V in C-PCM": 98.3}, {"member": "Ga(OH)₂(H₂O)–AsH₂", "note": "Hydrolysis.", "ωB97M-V": 95.1, "PBE0-D3(BJ)": 98.6, "r²SCAN-D4": 95.0, "LC-ωPBE-D3(BJ)": 102.4, "CCSD(T)": 99.7, "ωB97M-V in C-PCM": 91.0}], "agreement": {"margin": 4.0, "all methods": {"on_each_member's_sign": {"agree": 2, "disagree": 0}, "on_each_pair's_order": {"agree": 0, "disagree": 0, "too_close_to_tell": 1}}, "PBE0-D3(BJ) against ωB97M-V": {"on_each_member's_sign": {"agree": 2, "disagree": 0}, "on_each_pair's_order": {"agree": 0, "disagree": 0, "too_close_to_tell": 1}, "mean_difference": 2.8, "mean_absolute_difference_as_percent_of_the_mean_size": 3.0, "mean_absolute_difference_in_changes_between_members_as_percent_of_their_mean_size": null}, "r²SCAN-D4 against ωB97M-V": {"on_each_member's_sign": {"agree": 2, "disagree": 0}, "on_each_pair's_order": {"agree": 0, "disagree": 0, "too_close_to_tell": 1}, "mean_difference": -0.25, "mean_absolute_difference_as_percent_of_the_mean_size": 0.3, "mean_absolute_difference_in_changes_between_members_as_percent_of_their_mean_size": null}, "LC-ωPBE-D3(BJ) against ωB97M-V": {"on_each_member's_sign": {"agree": 2, "disagree": 0}, "on_each_pair's_order": {"agree": 0, "disagree": 0, "too_close_to_tell": 1}, "mean_difference": 6.85, "mean_absolute_difference_as_percent_of_the_mean_size": 7.2, "mean_absolute_difference_in_changes_between_members_as_percent_of_their_mean_size": null}, "CCSD(T) against ωB97M-V": {"on_each_member's_sign": {"agree": 2, "disagree": 0}, "on_each_pair's_order": {"agree": 0, "disagree": 0, "too_close_to_tell": 1}, "mean_difference": 4.95, "mean_absolute_difference_as_percent_of_the_mean_size": 5.2, "mean_absolute_difference_in_changes_between_members_as_percent_of_their_mean_size": null}, "ωB97M-V in C-PCM against ωB97M-V": {"on_each_member's_sign": {"agree": 2, "disagree": 0}, "on_each_pair's_order": {"agree": 0, "disagree": 0, "too_close_to_tell": 1}, "mean_difference": -0.15, "mean_absolute_difference_as_percent_of_the_mean_size": 4.2, "mean_absolute_difference_in_changes_between_members_as_percent_of_their_mean_size": null}}}, {"quantity": "the path's highest free energy above the separate reactants at 25 °C, in kJ/mol", "methods_and_checks": ["Each cluster is a free molecule, whose name gives the bond that breaks after a dash, or as atoms 1 and 2 of its SMILES, and one step's rate isn't a film's etch rate. The functionals' values are def2-TZVPD single points by PySCF 2.15.1, in SMD water unless another continuum is named, on B3LYP-D4's structures, which a learned potential proposed, and with B3LYP-D4's vibrations. Any CCSD(T) is Psi4 1.11's DLPNO, with MP2's correction to the basis limit and ωB97M-V's solvation. The separate reactants are the cluster alone, and the etchant with its waters, each at 1 mol/L but for water, which is pure. Every method's barrier is along the path whose top is the lowest found by ωB97M-V, though it may start from a minimum beside that path, and every method's highest free energy is on that same path, which needn't be the lowest by the other methods. These calculations missed their check against measurements. ωB97M-V's barriers are 13 kJ/mol (17%) off on average for molecules in water, and order 49 of 53 clearly different pairs rightly, but its differences are about as far off as the measured ones are large. Against films' etch rates it's 27 kJ/mol (30%) off for Si, Ge and their compounds, and 44 (54%) too low for metals' oxides. It orders only 24 of 35 clear pairs of films rightly, and wrongly makes nitride faster than silica in dilute HF, and Ge slower than Si in H₂O₂.", "A metal starts with at most four neighbours here, fewer than it has in many solids, and so may react far more easily than its film. Its levels include its uptake of water, which is taken to be fast, so they aren't like for like with a nonmetal's. It can take up only the case's own few waters, which it shares with any second metal, so it may still have too few.", "The continuum alone hydrates a small ion too weakly, so with few waters the separate reactants lie too high, by tens of kJ/mol where there are none, and the levels above them are too low. The barrier can still be much higher, with so little water to carry a proton or hydrate the group that leaves.", "Water's own path also runs in such a bath, so a barrier above water's doesn't mean that this etchant slows the step."], "members": [{"member": "Ga(OH)₂(H₂O)–PH₂", "ωB97M-V": 0.6, "PBE0-D3(BJ)": -1.3, "r²SCAN-D4": -8.7, "LC-ωPBE-D3(BJ)": 7.4, "CCSD(T)": 3.9, "ωB97M-V in C-PCM": -34.3}, {"member": "Ga(OH)₂(H₂O)–AsH₂", "ωB97M-V": 1.8, "PBE0-D3(BJ)": 0.5, "r²SCAN-D4": -6.5, "LC-ωPBE-D3(BJ)": 6.9, "CCSD(T)": 4.8, "ωB97M-V in C-PCM": -38.5}], "agreement": {"margin": 4.0, "all methods": {"on_each_member's_sign": {"agree": 0, "disagree": 2}, "on_each_pair's_order": {"agree": 0, "disagree": 0, "too_close_to_tell": 1}}, "PBE0-D3(BJ) against ωB97M-V": {"on_each_member's_sign": {"agree": 0, "disagree": 0, "too_close_to_tell": 2}, "on_each_pair's_order": {"agree": 0, "disagree": 0, "too_close_to_tell": 1}, "mean_difference": -1.6, "mean_absolute_difference_as_percent_of_the_mean_size": null, "mean_absolute_difference_in_changes_between_members_as_percent_of_their_mean_size": null}, "r²SCAN-D4 against ωB97M-V": {"on_each_member's_sign": {"agree": 0, "disagree": 0, "too_close_to_tell": 2}, "on_each_pair's_order": {"agree": 0, "disagree": 0, "too_close_to_tell": 1}, "mean_difference": -8.8, "mean_absolute_difference_as_percent_of_the_mean_size": null, "mean_absolute_difference_in_changes_between_members_as_percent_of_their_mean_size": null}, "LC-ωPBE-D3(BJ) against ωB97M-V": {"on_each_member's_sign": {"agree": 0, "disagree": 0, "too_close_to_tell": 2}, "on_each_pair's_order": {"agree": 0, "disagree": 0, "too_close_to_tell": 1}, "mean_difference": 5.95, "mean_absolute_difference_as_percent_of_the_mean_size": null, "mean_absolute_difference_in_changes_between_members_as_percent_of_their_mean_size": null}, "CCSD(T) against ωB97M-V": {"on_each_member's_sign": {"agree": 0, "disagree": 0, "too_close_to_tell": 2}, "on_each_pair's_order": {"agree": 0, "disagree": 0, "too_close_to_tell": 1}, "mean_difference": 3.15, "mean_absolute_difference_as_percent_of_the_mean_size": null, "mean_absolute_difference_in_changes_between_members_as_percent_of_their_mean_size": null}, "ωB97M-V in C-PCM against ωB97M-V": {"on_each_member's_sign": {"agree": 0, "disagree": 0, "too_close_to_tell": 2}, "on_each_pair's_order": {"agree": 0, "disagree": 0, "too_close_to_tell": 1}, "mean_difference": -37.6, "mean_absolute_difference_as_percent_of_the_mean_size": null, "mean_absolute_difference_in_changes_between_members_as_percent_of_their_mean_size": null}}}]}